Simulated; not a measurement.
{"film": "amorphous In–Ga–Zn oxide (In:Ga:Zn = 3:1:1)", "defect": "two H in an oxygen vacancy", "series": "Pairs of H in oxygen vacancies in amorphous In–Ga–Zn oxide (In:Ga:Zn = 3:1:1), from site to site", "method": "Plane-wave PAW DFT in our DFT code, at the one k-point (¼, ¼, ¼) and at the film's own fixed lattice. r²SCAN found the structures, with the middle of a smooth cutoff at 330 eV in the searches and then at 540 eV. HSE06, DD-PBE0 and HISS are single points at those structures, at 510 eV. DD-PBE0 has 1/ε∞ = 0.26 of exact exchange, by the film's calculated ε∞, and HISS is a double range-separated hybrid. An even number of electrons was relaxed without spin, and then tested for a lower magnetic state in r²SCAN, but in the hybrids only at saddles with a narrow gap. \"HSE06, relaxed\" is no single point, but has each structure converged again in HSE06. At each charge DFT relaxed starting structures about the site, and for a full shell that stayed there a learned potential proposed more. The lowest form at the site was taken, which needn't be the lowest in the cell. Where hops were searched, it then settled, step by step, into any lower minimum that it reaches with its electrons kept, either over less than 0.2 eV or, if that minimum is no hop away, by a way no higher than its lowest hop. Values are for the settled form unless they say otherwise. At charge 0 only forms with both H on metals were searched, and others may lie lower. At +2, which was searched less widely, the pair is H₂, or one H on metal with a hydroxyl near it. A hop moves an O or H by over 1.5 Å to another site, or changes what an H is bonded to. It keeps any trapped electrons at every minimum and saddle on its way, and in r²SCAN has a barrier back of at least 0.15 eV. Its barrier is r²SCAN's highest saddle over the start, with no zero-point energy or correction for images. Where it has several, those within 0.1 eV of that one were tested too, and some lower ones, as where its prefactor is large. Its rate adds the waiting time over any of them that lengthens the wait by a quarter or more in some method. An untested one may still be the slowest. A rate is along that one way, and counts no time in any minimum but the start. A hop's end may fall further. A single hop may be undone, so these aren't the activation energies of diffusion. Climbing-image nudged elastic bands (NEBs) ran towards the likeliest neighbouring minima. A saddle was sought at each hump, and any that converged was relaxed down both sides, until saddles, or NEBs with no hump, joined the two ends, or a few rounds had run. The lowest hops found are given, with each sort of end in turn. Rates are from harmonic transition-state theory with quantum modes and no thermal expansion, times Skodje and Truhlar's tunnelling factor for a parabolic barrier. A prefactor is one saddle's rate divided by exp(−barrier/kT), so it includes the zero-point energy, which the barrier leaves out. Every method's rate has r²SCAN's prefactor, in which any other mode within 15 cm⁻¹ of zero counts as 15. The modes are the whole cell's, at the lower cutoff. Structures and charges are r²SCAN's. In, Ga and Zn count as bonded to O within 2.65, 2.35 and 2.5 Å, and to H within 2.45, 2.2 and 2.25. A bond to O is broken or made if it passes that by 0.15 Å on both sides. Coordinates are in Å from the O, the vacant site, the H or the middle of two H.", "film's_making": "The film is modelled by 8 cubic, periodic and stoichiometric cells of 168 atoms, with no surface and no hydrogen of their own. A learned potential cooled each from a melt, at 10 K/ps from 1,900 to 700 K, at no pressure. r²SCAN relaxed the cells to zero pressure, though a cube keeps a shear stress of about 1 GPa, and aged them: it put a vacancy (neutral, and +2) or a proton at each O, or a hydride beside each metal atom, relaxed, undid that and relaxed again, and kept any form that was over 0.04 eV lower with no O–O or metal–metal bond. A wider search can still find lower ones. A sputtered or ALD film isn't made so, and its structure may differ.", "known_errors": "At 34 sites r²SCAN's search was repeated with twice the effort and another seed. Of their 50 lowest barriers, 37 stayed within 0.05 eV. The rest moved by a median of 24%, and three several-fold, mostly as the defect began in another form. At the full cutoff and with opposite finite differences, 12 hops' r²SCAN prefactors moved by 0.08 of a decade (root mean square; 20%), but the harmonic approximation itself wasn't tested. Converged again in cells eight times as large, in r²SCAN at the lower cutoff, 61 barriers moved by 0.10 eV (root mean square; 12% of their mean), and most where the defect rearranges the film widely. Nine more had saddles whose filled level lay over r²SCAN's conduction edge or within 0.3 eV of it, and at least four of those ionised. Even with their electrons kept at the defect, the nine fell by 25% on average (17% in HSE06 at those structures), and two by over 75%. At the same structures, 31 r²SCAN barriers differed in VASP by 0.05 eV (root mean square; 6%). Against the RPA at the same structures, 36 barriers of defects with H were on average 12% lower in r²SCAN, and 7 to 8% in HSE06 and DD-PBE0, while HISS's scattered by 12%. For 24 of bare vacancies, the root mean square difference was 5% in HSE06 and DD-PBE0, 10% in r²SCAN and 14% in HISS.", "lab_check": "We found no measured barrier or rate that is known to be this defect's, so these values are unchecked. Models of films' anneals and transistors' drift that were built on like calculations have missed their tests against measurements.", "cell": {"atoms": "In42 Ga14 Zn14 O98", "side_Å": 12.97, "film's_density_g/cm³": 6.27}, "site": "cell 8, site 148 (InGa2), an O that was chosen at random, apart from its cell's others", "charges": [{"charge": "0", "start": {"vacant_O_site_in_the_perfect_film": {"its_metals_(and_how_many_O_each_has)": "Ga at 1.85 Å (5 O), Ga at 1.95 Å (6 O), In at 2.16 Å (5 O)", "Bader_charge_e": -1.3, "electron's_potential_energy_over_the_mean_at_O_eV": 0.75}, "hydrogen_is": "two H on metals", "hydrogen": [{"nearest_O_Å": 2.455, "its_metals": "In at 1.74 Å (4 O)", "other_H_Å": 2.262, "Bader_charge_e": -0.37}, {"nearest_O_Å": 2.519, "its_metals": "Ga at 1.55 Å (4 O), Ga at 2.14 Å (4 O)", "other_H_Å": 2.262, "Bader_charge_e": -0.39}]}, "search": "61 relaxations at neighbouring places, 15 NEBs and 19 saddles", "ionising": "It can give electrons to the conduction band, as it becomes H₂. In r²SCAN the lowest such way found has its top 0.56 eV over the start. That is only an upper bound, and has no rate, since the band lies well over its true edge at this k-point.", "hops": [{"hop": "H moves among the metals", "saddles_on_the_way": 2, "H_moves_Å": [3.76, 0.68], "film's_change": {"furthest_move": "O by 0.85 Å", "move_over_0.5_Å": "4 O", "bonds_broken": "2 In–O and 1 Zn–O", "bonds_made": "1 In–O, 1 Ga–O and 2 Zn–O"}, "saddle": {"its_unstable_mode_moves_most": "H", "hydrogen": [{"nearest_O_Å": 2.279, "its_metals": "In at 1.85 Å (4 O)", "other_H_Å": 4.126, "Bader_charge_e": -0.42}, {"nearest_O_Å": 2.602, "its_metals": "Ga at 1.58 Å (4 O)", "other_H_Å": 4.126, "Bader_charge_e": -0.41}], "atoms_within_3.5_Å_of_the_moving_H_xyz": "H 0.00 0.00 0.00; In -1.53 -0.08 1.04; O 1.31 1.75 -0.66; O -0.41 -1.73 1.70; In 1.62 -0.92 1.92; O -2.70 0.13 -0.65; O -1.10 1.79 1.90; Zn -1.83 -0.71 -2.04; In 1.24 0.80 -2.45; In 0.03 2.89 0.52; O 2.02 -1.17 -1.79; O -0.38 -0.34 -3.27", "imaginary_wavenumber_cm⁻¹": 232}, "end": {"hydrogen_is": "two H on metals", "hydrogen": [{"nearest_O_Å": 2.286, "its_metals": "In at 1.81 Å (5 O), In at 2.10 Å (4 O)", "other_H_Å": 4.815, "Bader_charge_e": -0.4}, {"nearest_O_Å": 2.613, "its_metals": "Ga at 1.58 Å (4 O)", "other_H_Å": 4.815, "Bader_charge_e": -0.41}]}, "end_over_the_start_eV": {"r²SCAN": 0.0, "HSE06": 0.02, "DD-PBE0": 0.02, "HISS": 0.09, "HSE06, relaxed": 0.02}, "barrier_eV": {"r²SCAN": 0.41, "HSE06": 0.5, "DD-PBE0": 0.51, "HISS": 0.65, "HSE06, relaxed": 0.5}, "barrier's_range_across_methods": {"eV": 0.24, "percent_of_their_mean": 47}, "zero-point_change_eV": -0.07, "rates": {"100 °C": {"prefactor_THz": 10.0, "log10_of_the_rate_per_second": {"r²SCAN": 7.4, "HSE06": 6.3, "DD-PBE0": 6.1, "HISS": 4.2, "HSE06, relaxed": 6.2}, "range_in_decades": 3.2, "H's_rate_over_D's": 1.6}, "250 °C": {"prefactor_THz": 6.5, "log10_of_the_rate_per_second": {"r²SCAN": 8.8, "HSE06": 8.0, "DD-PBE0": 7.9, "HISS": 6.5, "HSE06, relaxed": 8.0}, "range_in_decades": 2.3, "H's_rate_over_D's": 1.4}, "400 °C": {"prefactor_THz": 5.2, "log10_of_the_rate_per_second": {"r²SCAN": 9.6, "HSE06": 9.0, "DD-PBE0": 8.9, "HISS": 7.8, "HSE06, relaxed": 9.0}, "range_in_decades": 1.8, "H's_rate_over_D's": 1.4}}}, {"hop": "H moves among the metals", "saddles_on_the_way": 2, "H_moves_Å": [2.04, 0.14], "film's_change": {"furthest_move": "O by 0.77 Å", "move_over_0.5_Å": "3 O and 1 In", "bonds_broken": "2 In–O", "bonds_made": "1 In–O"}, "saddle": {"its_unstable_mode_moves_most": "H", "hydrogen": [{"nearest_O_Å": 2.479, "its_metals": "Zn at 1.68 Å (4 O), In at 2.32 Å (5 O)", "other_H_Å": 2.605, "Bader_charge_e": -0.44}, {"nearest_O_Å": 2.59, "its_metals": "Ga at 1.53 Å (3 O)", "other_H_Å": 2.605, "Bader_charge_e": -0.36}], "atoms_within_3.5_Å_of_the_moving_H_xyz": "H 0.00 0.00 0.00; Zn -0.23 -1.65 0.21; In -1.75 0.65 1.38; O -1.01 -1.20 1.92; O 1.31 -1.74 -1.27; O -0.11 2.09 1.51; H 0.72 2.15 -1.28; O -0.94 0.54 -2.44; Ga -0.30 2.74 -0.31; In 2.74 -0.38 -0.39; O -1.70 -2.14 -1.26; O -2.15 2.18 -0.17; In -0.39 -1.43 -2.75; O 2.85 0.39 1.53", "imaginary_wavenumber_cm⁻¹": 284}, "end": {"hydrogen_is": "two H on metals", "hydrogen": [{"nearest_O_Å": 2.356, "its_metals": "Zn at 1.82 Å (4 O), In at 1.88 Å (5 O)", "other_H_Å": 2.848, "Bader_charge_e": -0.42}, {"nearest_O_Å": 2.583, "its_metals": "Ga at 1.53 Å (3 O)", "other_H_Å": 2.848, "Bader_charge_e": -0.37}]}, "end_over_the_start_eV": {"r²SCAN": 0.46, "HSE06": 0.54, "DD-PBE0": 0.55, "HISS": 0.63, "HSE06, relaxed": 0.53}, "barrier_eV": {"r²SCAN": 0.63, "HSE06": 0.77, "DD-PBE0": 0.78, "HISS": 0.93, "HSE06, relaxed": 0.76}, "barrier's_range_across_methods": {"eV": 0.3, "percent_of_their_mean": 39}, "zero-point_change_eV": -0.06, "rates": {"100 °C": {"prefactor_THz": 91.0, "log10_of_the_rate_per_second": {"HSE06": 3.6, "DD-PBE0": 3.4, "HISS": 1.4, "HSE06, relaxed": 3.7}, "range_in_decades": 2.3, "H's_rate_over_D's": 1.4}, "250 °C": {"prefactor_THz": 67.0, "log10_of_the_rate_per_second": {"HSE06": 6.4, "DD-PBE0": 6.3, "HISS": 4.9, "HSE06, relaxed": 6.5}, "range_in_decades": 1.6, "H's_rate_over_D's": 1.3}, "400 °C": {"prefactor_THz": 58.0, "log10_of_the_rate_per_second": {"HSE06": 8.0, "DD-PBE0": 7.9, "HISS": 6.8, "HSE06, relaxed": 8.1}, "range_in_decades": 1.3, "H's_rate_over_D's": 1.3}}, "notes": ["At the saddle, in r²SCAN, the highest filled level lies over the conduction edge or within 0.3 eV of it, so in a larger cell the band may take its electrons."]}, {"hop": "H moves among the metals", "saddles_on_the_way": 1, "H_moves_Å": [4.36, 0.16], "film's_change": {"furthest_move": "O by 1.75 Å", "move_over_0.5_Å": "2 O, 1 Zn and 1 Ga", "bonds_broken": "1 In–O and 2 Zn–O", "bonds_made": "1 In–O and 1 Ga–O"}, "saddle": {"its_unstable_mode_moves_most": "H", "hydrogen": [{"nearest_O_Å": 2.394, "its_metals": "In at 1.83 Å (5 O), In at 2.11 Å (5 O)", "other_H_Å": 2.27, "Bader_charge_e": -0.4}, {"nearest_O_Å": 2.457, "its_metals": "Ga at 1.54 Å (3 O)", "other_H_Å": 2.27, "Bader_charge_e": -0.38}], "atoms_within_3.5_Å_of_the_moving_H_xyz": "H 0.00 0.00 0.00; In -0.19 0.29 1.80; In 0.95 -1.73 -0.75; H -1.26 0.63 -1.78; O 1.90 0.10 -1.45; O 1.18 -1.59 1.37; O -2.21 0.74 0.97; Ga -2.26 1.37 -0.88; O -0.22 2.45 2.05; O 0.39 2.86 -1.59; O -2.51 -2.07 0.84; In 2.27 2.20 -1.18; In 2.90 -0.34 1.71; O -0.63 -2.88 -1.70; O 2.95 1.65 0.82", "imaginary_wavenumber_cm⁻¹": 118}, "end": {"hydrogen_is": "two H on metals", "hydrogen": [{"nearest_O_Å": 2.655, "its_metals": "Zn at 1.79 Å (3 O), In at 1.99 Å (5 O)", "other_H_Å": 3.848, "Bader_charge_e": -0.5}, {"nearest_O_Å": 2.463, "its_metals": "Ga at 1.58 Å (4 O), Ga at 2.13 Å (4 O)", "other_H_Å": 3.848, "Bader_charge_e": -0.42}]}, "end_over_the_start_eV": {"r²SCAN": -0.19, "HSE06": -0.03, "DD-PBE0": -0.01, "HISS": 0.23, "HSE06, relaxed": -0.02}, "barrier_eV": {"r²SCAN": 0.64, "HSE06": 0.77, "DD-PBE0": 0.78, "HISS": 0.95, "HSE06, relaxed": 0.76}, "barrier's_range_across_methods": {"eV": 0.3, "percent_of_their_mean": 39}, "zero-point_change_eV": -0.07, "rates": {"100 °C": {"prefactor_THz": 120.0, "log10_of_the_rate_per_second": {"r²SCAN": 5.4, "HSE06": 3.8, "DD-PBE0": 3.6, "HISS": 1.3, "HSE06, relaxed": 3.8}, "range_in_decades": 4.1, "H's_rate_over_D's": 1.2}, "250 °C": {"prefactor_THz": 93.0, "log10_of_the_rate_per_second": {"r²SCAN": 7.8, "HSE06": 6.6, "DD-PBE0": 6.5, "HISS": 4.9, "HSE06, relaxed": 6.6}, "range_in_decades": 2.9, "H's_rate_over_D's": 1.2}, "400 °C": {"prefactor_THz": 82.0, "log10_of_the_rate_per_second": {"r²SCAN": 9.1, "HSE06": 8.2, "DD-PBE0": 8.1, "HISS": 6.8, "HSE06, relaxed": 8.2}, "range_in_decades": 2.3, "H's_rate_over_D's": 1.2}}}]}], "note_on_the_runs": "A run of rough relaxations has up to four, with the time of all and the steps of the longest.", "run_times": ["rough r²SCAN relaxations of a search, in our DFT code, 16 runs (169 atoms): 336 to 1,471 s each on 8 vCPUs (AMD EPYC, Intel Xeon).", "rough r²SCAN bands, with their saddles and descents, in our DFT code, 15 runs (169 atoms): 191 to 2,418 s each on 8 vCPUs (AMD EPYC, Intel Xeon).", "r²SCAN saddle search and single point, in our DFT code, 4 runs (169 atoms): 258 to 867 s each on 8 vCPUs (AMD EPYC).", "single points in HSE06, DD-PBE0, HISS, with the search for lower states, in our DFT code, 6 runs (169 atoms): 37 to 93 s each on one H200.", "HSE06 saddle search and single point, in our DFT code, 3 runs (169 atoms): 27 to 34 s each on one H200.", "r²SCAN relaxation and single point, in our DFT code, 3 runs (169 atoms): 196 to 327 s each on 8 vCPUs (AMD EPYC).", "HSE06 relaxation and single point, in our DFT code, 3 runs (169 atoms): 20 to 22 s each on one H200.", "the whole cell's rough r²SCAN force constants, by finite differences, in our DFT code, 4 runs (169 atoms): 160 to 174 s each on one H200."]}